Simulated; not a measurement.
{"material": "P-31m CaSb₂O₆(11-20) on R-3 CaSnF₆(01-12)", "family": "junctions of semiconductors and insulators", "design": {"substrate": "CaSnF6", "film": "CaSb2O6", "fit": 1}, "method": "One abrupt interface between two stoichiometric slabs in vacuum, at 0 K, with the film strained to the substrate. Indices are on the axes of each space group's standard setting. Each crystal was relaxed beforehand in r²SCAN+rVV10 in VASP. The learned potential PET-MAD ranked its faces and endings, and with D3 chose the arrangement, and but for magnetic metals and some other magnets set the film's thinning and inner displacements and each slab's far face, which DFT holds as they are. r²SCAN+rVV10 in our DFT code (PAW, 480 eV, dipole correction) relaxed up to 6 Å on each side of the interface, and the same atoms of each slab alone, for up to three pairs of endings. The values are those of the pair with the highest work of separation less the cost of its two cuts, which is the potential's less what the bare slabs gain in DFT. Band edges are those of the unstrained bulk crystals in HSE06, plus any spin–orbit shift from r²SCAN in VASP, lined up by the atoms' potentials in each slab's middle, and followed to the interface along any field there.", "check_against_measurements": {"summary": "The valence offsets were compared with published measurements on 103 pairs, whatever face was measured, and the conduction offsets on 40, many of them derived from measured gaps. They were 0.91 and 0.93 eV off (root mean square). Half of the valence offsets were within 0.38 eV, but 19 missed by over 1 eV, and the worst by 3.9 eV. Sorted afterwards, those with a face that is said to be made neutral by a partly filled plane, or with a warning of a field, did no better than predicting no change, and those with a gap of over 6 eV were about 1.2 eV off. The work and the dipole are unchecked. About a fifth of the library was added after this comparison: most of its magnets, ordered alloys and semimetals, every crystal of over 24 atoms, and those with Pr, Nd or a noble gas.", "properties": {"valence offset": {"bar": "missed, with a mean error in a change of 0.92 eV, against a bar of 0.35 and 1.76 for predicting no change", "least_change_taken_as_resolved": "0.95 eV"}, "conduction offset": {"bar": "missed, with a mean error in a change of 0.70 eV, against a bar of 0.35 and 1.42 for predicting no change", "least_change_taken_as_resolved": "0.95 eV"}}}, "known_limit": "Our DFT code often warns that a k-mesh, which is shifted off Γ, lacks the crystal's symmetry. For 107 bulk crystals with that warning, the HSE06 gaps were within 0.1 eV of VASP's. Its effect on the slabs is untested.", "warnings": ["Nothing tests how far the two crystals would react in time, or whether this interface could be grown. Other faces, endings or oxygen contents can give very different values."], "caution": "Some of these results are doubtful; see the notes after them.", "substrate": {"formula": "CaSnF6", "space_group": "R-3", "lattice_lengths_A": [5.176, 5.176, 15.222], "face": "(01-12)", "cells_in_the_ending": 1, "outer_planes_before_relaxing": "F, F₂ at 1.2 Å, CaSn at 1.8 Å, F₂ at 2.4 Å (the cut goes through a plane of F₂, and leaves it partly filled, with F)", "on_the_relaxed_bare_face": "each element's outermost atom lies at a depth of 0.0 Å for F, 1.7 Å for Sn and 1.8 Å for Ca", "hse06_gap_eV": 7.97, "r2scan_rvv10_gap_without_spin_orbit_coupling_eV": 6.47, "spin_orbit_coupling_included": true, "bare_ionisation_energy_eV": 11.12, "bare_electron_affinity_eV": 3.15}, "film": {"formula": "CaSb2O6", "space_group": "P-31m", "lattice_lengths_A": [5.253, 5.253, 4.989], "face": "(11-20)", "cells_in_the_ending": 1, "outer_planes_before_relaxing": "O₃, CaSb₂ at 1.0 Å, O₃ at 1.8 Å, O₃ at 2.7 Å", "on_the_relaxed_bare_face": "each element's outermost atom lies at a depth of 0.0 Å for O, 0.9 Å for Sb and 1.0 Å for Ca", "note": "The lattice lengths are the unstrained crystal's, and the bare levels the strained film's.", "hse06_gap_eV": 4.8, "r2scan_rvv10_gap_without_spin_orbit_coupling_eV": 3.64, "spin_orbit_coupling_included": true, "bare_ionisation_energy_eV": 9.31, "bare_electron_affinity_eV": 4.51}, "fit": "2 cells of CaSb₂O₆(11-20) on 3 of CaSnF₆(01-12), with [0001] along [2-1-10], in 91.4 Å² and 246 atoms; the film is strained by +3.8% and −2.9% in the plane and +0.6% along its normal", "values": {"valence_offset_eV": 2.01, "conduction_offset_eV": -1.15, "work_of_separation_J_per_m2": 0.94, "shortest_distance_across_A": 2.06, "interface_dipole_eV": 0.2, "alignment": "straddling (type I), with the lower conduction edge in CaSb₂O₆ and the higher valence edge in CaSb₂O₆"}, "standard_errors": {}, "definitions": {"valence_offset_eV": "The film's valence edge less the substrate's.", "conduction_offset_eV": "The film's conduction edge less the substrate's.", "work_of_separation_J_per_m2": "The energy to part the interface into two relaxed slabs, with the film still strained.", "shortest_distance_across_A": "The shortest distance between an atom of the substrate and one of the film.", "interface_dipole_eV": "How far joining raises the film's levels against the substrate's, from where a common vacuum level puts them."}, "search": ["the learned potential PET-MAD, with D3's dispersion, relaxed 32 placings, and has a work of separation of 0.96 J/m² for this one", "CaSnF₆ ends, before relaxing and in one cell of its face, in F, F₂ at 1.2 Å, CaSn at 1.8 Å, F₂ at 2.4 Å (the cut goes through a plane of F₂, and leaves it partly filled, with F)", "CaSb₂O₆ ends, before relaxing and in one cell of its face, in O₃, CaSb₂ at 1.0 Å, O₃ at 1.8 Å, O₃ at 2.7 Å"], "other_endings": [], "bonding": "shortest distance across 2.06 Å (Sb–F, the film's atom first); contacts within 1.17 times their covalent radii and 0.7 Å of both atoms' shortest: Sb–F 2.2 per nm² at 2.06–2.08 Å, Ca–F 1.1 per nm² at 2.26 Å, O–Ca 4.4 per nm² at 2.30–2.68 Å", "structure": {"cell_A": [[5.176, 0.0, 0.0], [0.0, 17.666, 0.0], [0.0, 0.0, 51.2]], "symbols": "F F F Ca Sn F F F F F F Ca Sn F F F F F F Ca Sn F F F F F F Ca Sn F F F F F F Ca Sn F F F F F F Ca Sn F F F F F F Ca Sn F F F F F F Ca Sn F F F F F F Ca Sn F F F F F F Ca Sn F F F F F F Ca Sn F F F F F F Ca Sn F F F F F F Ca Sn F F F F F F Ca Sn F F F F F F Ca Sn F F F O O O Ca Sb Sb O O O O O O Ca Sb Sb O O O O O O Ca Sb Sb O O O O O O Ca Sb Sb O O O O O O Ca Sb Sb O O O O O O Ca Sb Sb O O O O O O Ca Sb Sb O O O O O O Ca Sb Sb O O O O O O Ca Sb Sb O O O O O O Ca Sb Sb O O O O O O Ca Sb Sb O O O O O O Ca Sb Sb O O O O O O Ca Sb Sb O O O O O O Ca Sb Sb O O O", "substrate_atoms": 120, "positions_from_the_learned_potential_A": [[3.51, 17.63, 6.87], [1.76, 3.86, 7.99], [1.03, 0.7, 8.05], [0.06, 2.58, 8.67], [2.65, 5.56, 8.56], [4.18, 4.45, 9.18], [3.44, 1.38, 9.21], [1.89, 5.27, 10.37], [0.81, 2.3, 10.73], [4.38, 0.3, 11.91], [3.59, 3.02, 11.92], [2.59, 4.95, 12.5], [0.0, 2.01, 12.5], [1.6, 1.0, 13.09], [0.8, 3.71, 13.1], [4.38, 1.7, 14.29], [3.38, 4.59, 14.58], [1.79, 2.58, 15.77], [0.99, 5.29, 15.77], [0.0, 1.34, 16.36], [2.59, 4.28, 16.36], [4.18, 3.27, 16.95], [3.39, 0.1, 16.96], [1.79, 3.98, 18.15], [0.79, 0.97, 18.44], [4.38, 4.85, 19.63], [3.58, 1.68, 19.64], [2.59, 3.61, 20.23], [0.0, 0.67, 20.23], [1.62, 5.56, 20.77], [0.81, 2.37, 20.84], [4.48, 0.32, 22.05], [3.36, 3.49, 22.3], [1.78, 1.3, 23.73], [1.08, 4.01, 23.69], [5.09, 17.58, 24.28], [2.71, 3.0, 24.07], [4.38, 2.04, 24.26], [3.34, 4.75, 24.87], [2.58, 2.49, 26.03], [3.51, 5.85, 6.87], [1.76, 9.75, 7.99], [1.03, 6.58, 8.05], [0.06, 8.47, 8.67], [2.65, 11.45, 8.56], [4.18, 10.34, 9.18], [3.44, 7.27, 9.21], [1.89, 11.16, 10.37], [0.81, 8.19, 10.73], [4.38, 6.19, 11.91], [3.59, 8.91, 11.92], [2.59, 10.84, 12.5], [0.0, 7.9, 12.5], [1.6, 6.89, 13.09], [0.8, 9.6, 13.1], [4.38, 7.59, 14.29], [3.38, 10.48, 14.58], [1.79, 8.46, 15.77], [0.99, 11.18, 15.77], [0.0, 7.23, 16.36], [2.59, 10.17, 16.36], [4.18, 9.16, 16.95], [3.39, 5.99, 16.96], [1.79, 9.87, 18.15], [0.79, 6.86, 18.44], [4.38, 10.74, 19.63], [3.58, 7.57, 19.64], [2.59, 9.5, 20.23], [0.0, 6.56, 20.23], [1.58, 11.42, 20.82], [0.8, 8.27, 20.83], [4.5, 6.24, 22.06], [3.35, 9.47, 22.3], [1.84, 7.19, 23.46], [1.01, 9.86, 23.77], [0.09, 5.93, 24.29], [2.68, 8.87, 24.03], [4.39, 7.98, 24.24], [3.26, 10.56, 24.87], [2.37, 8.04, 25.88], [3.51, 11.74, 6.87], [1.76, 15.64, 7.99], [1.03, 12.47, 8.05], [0.06, 14.35, 8.67], [2.65, 17.33, 8.56], [4.18, 16.23, 9.18], [3.44, 13.16, 9.21], [1.89, 17.05, 10.37], [0.81, 14.08, 10.73], [4.38, 12.08, 11.91], [3.59, 14.8, 11.92], [2.59, 16.73, 12.5], [0.0, 13.78, 12.5], [1.6, 12.78, 13.09], [0.8, 15.49, 13.1], [4.38, 13.48, 14.29], [3.38, 16.36, 14.58], [1.79, 14.35, 15.77], [0.99, 17.07, 15.77], [0.0, 13.12, 16.36], [2.59, 16.06, 16.36], [4.18, 15.05, 16.95], [3.39, 11.88, 16.96], [1.79, 15.75, 18.15], [0.79, 12.75, 18.44], [4.38, 16.63, 19.63], [3.58, 13.46, 19.64], [2.59, 15.39, 20.23], [0.0, 12.45, 20.23], [1.62, 17.34, 20.77], [0.81, 14.14, 20.83], [4.41, 12.18, 22.04], [3.28, 15.12, 22.34], [1.76, 12.99, 23.59], [0.88, 15.68, 23.52], [5.08, 11.8, 24.17], [2.5, 14.74, 24.09], [4.24, 13.86, 24.52], [3.07, 16.55, 24.74], [2.27, 14.26, 25.99], [2.28, 12.44, 44.33], [2.28, 6.68, 44.33], [2.5, 9.56, 44.1], [3.61, 5.14, 43.3], [1.48, 8.04, 43.37], [1.48, 11.08, 43.37], [0.2, 9.56, 43.0], [0.11, 6.85, 42.42], [0.11, 12.28, 42.43], [2.33, 7.99, 41.59], [2.33, 11.14, 41.59], [2.26, 5.15, 41.39], [3.8, 9.56, 40.7], [1.14, 12.48, 40.72], [1.13, 6.64, 40.72], [0.01, 5.14, 40.06], [0.04, 11.16, 39.73], [0.03, 7.96, 39.73], [2.24, 12.38, 39.04], [2.24, 6.75, 39.04], [2.25, 9.56, 38.77], [3.73, 5.15, 38.07], [1.14, 8.07, 38.07], [1.14, 11.05, 38.07], [0.03, 9.56, 37.36], [0.04, 6.75, 37.09], [0.03, 12.38, 37.09], [2.24, 7.96, 36.4], [2.24, 11.17, 36.4], [2.25, 5.15, 36.12], [3.73, 9.56, 35.42], [1.14, 12.49, 35.42], [1.14, 6.64, 35.42], [0.03, 5.15, 34.72], [0.04, 11.16, 34.44], [0.03, 7.96, 34.44], [2.24, 12.38, 33.76], [2.24, 6.75, 33.76], [2.25, 9.56, 33.48], [3.73, 5.15, 32.78], [1.14, 8.07, 32.78], [1.14, 11.05, 32.78], [0.03, 9.56, 32.08], [0.05, 6.75, 31.8], [0.08, 12.41, 31.79], [2.25, 7.96, 31.12], [2.27, 11.16, 31.13], [2.27, 5.15, 30.84], [3.69, 9.54, 30.11], [1.2, 12.49, 30.13], [1.16, 6.64, 30.12], [0.04, 5.13, 29.47], [5.17, 11.17, 29.22], [0.0, 7.94, 29.17], [2.27, 12.28, 28.45], [2.23, 6.76, 28.44], [2.18, 9.51, 28.11], [4.08, 14.04, 27.32], [1.0, 7.96, 27.43], [1.01, 11.0, 27.55], [0.07, 9.51, 26.67], [0.08, 6.6, 26.5], [0.22, 12.26, 26.41], [2.28, 3.61, 44.33], [2.28, 15.51, 44.33], [2.5, 0.73, 44.1], [3.61, 13.98, 43.3], [1.48, 16.88, 43.37], [1.48, 2.24, 43.37], [0.2, 0.73, 43.0], [0.11, 15.68, 42.42], [0.11, 3.44, 42.43], [2.33, 16.82, 41.59], [2.33, 2.31, 41.59], [2.26, 13.98, 41.39], [3.8, 0.73, 40.7], [1.14, 3.65, 40.72], [1.13, 15.48, 40.72], [0.01, 13.98, 40.06], [0.04, 2.33, 39.73], [0.03, 16.79, 39.73], [2.24, 3.54, 39.04], [2.24, 15.58, 39.04], [2.25, 0.73, 38.77], [3.73, 13.98, 38.07], [1.14, 16.91, 38.07], [1.14, 2.22, 38.07], [0.03, 0.73, 37.36], [0.04, 15.58, 37.09], [0.03, 3.54, 37.09], [2.24, 16.79, 36.4], [2.24, 2.33, 36.4], [2.25, 13.98, 36.12], [3.73, 0.73, 35.42], [1.14, 3.66, 35.42], [1.14, 15.47, 35.42], [0.03, 13.98, 34.72], [0.04, 2.33, 34.44], [0.03, 16.79, 34.44], [2.24, 3.54, 33.76], [2.24, 15.58, 33.76], [2.25, 0.73, 33.48], [3.73, 13.98, 32.78], [1.14, 16.91, 32.78], [1.14, 2.22, 32.78], [0.03, 0.73, 32.08], [0.07, 15.56, 31.78], [0.05, 3.54, 31.8], [2.28, 16.81, 31.13], [2.26, 2.33, 31.14], [2.31, 13.98, 30.82], [3.71, 0.77, 30.12], [1.17, 3.64, 30.13], [1.21, 15.48, 30.12], [0.11, 13.99, 29.39], [0.05, 2.31, 29.16], [0.03, 16.82, 29.2], [2.3, 3.5, 28.51], [2.3, 15.68, 28.46], [2.22, 0.78, 28.1], [3.86, 5.08, 27.56], [1.06, 16.95, 27.53], [1.07, 2.35, 27.43], [0.25, 0.79, 26.52], [0.14, 15.81, 26.37], [0.16, 3.71, 26.56]], "relaxed_positions_A": [[3.51, 17.63, 6.87], [1.76, 3.86, 7.99], [1.03, 0.7, 8.05], [0.06, 2.58, 8.67], [2.65, 5.56, 8.56], [4.18, 4.45, 9.18], [3.44, 1.38, 9.21], [1.89, 5.27, 10.37], [0.81, 2.3, 10.73], [4.38, 0.3, 11.91], [3.59, 3.02, 11.92], [2.59, 4.95, 12.5], [0.0, 2.01, 12.5], [1.6, 1.0, 13.09], [0.8, 3.71, 13.1], [4.38, 1.7, 14.29], [3.38, 4.59, 14.58], [1.79, 2.58, 15.77], [0.99, 5.29, 15.77], [0.0, 1.34, 16.36], [2.59, 4.28, 16.36], [4.18, 3.27, 16.95], [3.39, 0.1, 16.96], [1.79, 3.98, 18.15], [0.79, 0.97, 18.44], [4.38, 4.85, 19.63], [3.58, 1.68, 19.64], [2.59, 3.61, 20.23], [0.0, 0.67, 20.23], [1.63, 5.57, 20.75], [0.81, 2.37, 20.83], [4.49, 0.32, 22.04], [3.37, 3.46, 22.28], [1.77, 1.3, 23.71], [1.08, 3.99, 23.65], [5.1, 17.57, 24.3], [2.7, 2.99, 24.05], [4.37, 2.02, 24.24], [3.33, 4.75, 24.82], [2.56, 2.5, 26.01], [3.51, 5.85, 6.87], [1.76, 9.75, 7.99], [1.03, 6.58, 8.05], [0.06, 8.47, 8.67], [2.65, 11.45, 8.56], [4.18, 10.34, 9.18], [3.44, 7.27, 9.21], [1.89, 11.16, 10.37], [0.81, 8.19, 10.73], [4.38, 6.19, 11.91], [3.59, 8.91, 11.92], [2.59, 10.84, 12.5], [0.0, 7.9, 12.5], [1.6, 6.89, 13.09], [0.8, 9.6, 13.1], [4.38, 7.59, 14.29], [3.38, 10.48, 14.58], [1.79, 8.46, 15.77], [0.99, 11.18, 15.77], [0.0, 7.23, 16.36], [2.59, 10.17, 16.36], [4.18, 9.16, 16.95], [3.39, 5.99, 16.96], [1.79, 9.87, 18.15], [0.79, 6.86, 18.44], [4.38, 10.74, 19.63], [3.58, 7.57, 19.64], [2.59, 9.5, 20.23], [0.0, 6.56, 20.23], [1.59, 11.43, 20.8], [0.8, 8.27, 20.81], [4.51, 6.23, 22.06], [3.34, 9.46, 22.29], [1.82, 7.19, 23.44], [1.01, 9.86, 23.76], [0.1, 5.91, 24.31], [2.67, 8.85, 24.03], [4.38, 7.95, 24.21], [3.26, 10.54, 24.86], [2.37, 8.03, 25.86], [3.51, 11.74, 6.87], [1.76, 15.64, 7.99], [1.03, 12.47, 8.05], [0.06, 14.35, 8.67], [2.65, 17.33, 8.56], [4.18, 16.23, 9.18], [3.44, 13.16, 9.21], [1.89, 17.05, 10.37], [0.81, 14.08, 10.73], [4.38, 12.08, 11.91], [3.59, 14.8, 11.92], [2.59, 16.73, 12.5], [0.0, 13.78, 12.5], [1.6, 12.78, 13.09], [0.8, 15.49, 13.1], [4.38, 13.48, 14.29], [3.38, 16.36, 14.58], [1.79, 14.35, 15.77], [0.99, 17.07, 15.77], [0.0, 13.12, 16.36], [2.59, 16.06, 16.36], [4.18, 15.05, 16.95], [3.39, 11.88, 16.96], [1.79, 15.75, 18.15], [0.79, 12.75, 18.44], [4.38, 16.63, 19.63], [3.58, 13.46, 19.64], [2.59, 15.39, 20.23], [0.0, 12.45, 20.23], [1.62, 17.34, 20.75], [0.81, 14.14, 20.82], [4.42, 12.17, 22.03], [3.27, 15.1, 22.33], [1.75, 12.98, 23.59], [0.88, 15.68, 23.5], [5.08, 11.79, 24.18], [2.5, 14.73, 24.09], [4.24, 13.86, 24.49], [3.07, 16.54, 24.72], [2.28, 14.25, 25.98], [2.28, 12.45, 44.31], [2.28, 6.69, 44.31], [2.5, 9.57, 44.08], [3.61, 5.16, 43.28], [1.48, 8.06, 43.35], [1.48, 11.09, 43.35], [0.2, 9.57, 42.97], [0.11, 6.86, 42.4], [0.12, 12.29, 42.4], [2.33, 8.0, 41.57], [2.33, 11.15, 41.57], [2.26, 5.16, 41.37], [3.8, 9.58, 40.68], [1.14, 12.49, 40.7], [1.14, 6.66, 40.7], [0.01, 5.16, 40.03], [0.04, 11.18, 39.71], [0.04, 7.97, 39.7], [2.24, 12.39, 39.02], [2.24, 6.76, 39.02], [2.25, 9.58, 38.74], [3.73, 5.16, 38.04], [1.14, 8.09, 38.04], [1.14, 11.07, 38.04], [0.03, 9.58, 37.34], [0.04, 6.76, 37.06], [0.04, 12.39, 37.06], [2.24, 7.98, 36.38], [2.24, 11.18, 36.38], [2.25, 5.16, 36.1], [3.73, 9.58, 35.4], [1.14, 12.5, 35.4], [1.14, 6.65, 35.4], [0.03, 5.16, 34.7], [0.04, 11.18, 34.42], [0.04, 7.97, 34.42], [2.24, 12.39, 33.74], [2.24, 6.76, 33.74], [2.25, 9.58, 33.46], [3.73, 5.16, 32.76], [1.14, 8.09, 32.76], [1.14, 11.07, 32.76], [0.03, 9.58, 32.05], [0.05, 6.76, 31.77], [0.08, 12.42, 31.76], [2.25, 7.97, 31.1], [2.27, 11.18, 31.11], [2.27, 5.16, 30.81], [3.69, 9.55, 30.11], [1.2, 12.51, 30.11], [1.16, 6.65, 30.11], [0.05, 5.15, 29.46], [5.18, 11.18, 29.21], [0.0, 7.96, 29.16], [2.27, 12.29, 28.43], [2.23, 6.78, 28.42], [2.19, 9.53, 28.09], [4.09, 14.06, 27.32], [0.99, 7.98, 27.42], [1.01, 11.01, 27.54], [0.07, 9.53, 26.66], [0.08, 6.62, 26.5], [0.21, 12.27, 26.4], [2.28, 3.62, 44.31], [2.28, 15.53, 44.31], [2.5, 0.74, 44.08], [3.61, 13.99, 43.28], [1.48, 16.89, 43.35], [1.48, 2.26, 43.35], [0.2, 0.74, 42.97], [0.11, 15.69, 42.4], [0.12, 3.46, 42.4], [2.33, 16.83, 41.57], [2.33, 2.32, 41.57], [2.26, 13.99, 41.37], [3.8, 0.74, 40.68], [1.14, 3.66, 40.7], [1.14, 15.49, 40.7], [0.01, 13.99, 40.03], [0.04, 2.35, 39.71], [0.04, 16.81, 39.7], [2.24, 3.56, 39.02], [2.24, 15.6, 39.02], [2.25, 0.74, 38.74], [3.73, 13.99, 38.04], [1.14, 16.92, 38.04], [1.14, 2.23, 38.04], [0.03, 0.74, 37.34], [0.04, 15.59, 37.06], [0.04, 3.56, 37.06], [2.24, 16.81, 36.38], [2.24, 2.35, 36.38], [2.25, 13.99, 36.1], [3.73, 0.74, 35.4], [1.14, 3.67, 35.4], [1.14, 15.48, 35.4], [0.03, 13.99, 34.7], [0.04, 2.34, 34.42], [0.04, 16.81, 34.42], [2.24, 3.56, 33.74], [2.24, 15.6, 33.74], [2.25, 0.74, 33.46], [3.73, 13.99, 32.76], [1.14, 16.92, 32.76], [1.14, 2.23, 32.76], [0.03, 0.74, 32.05], [0.08, 15.58, 31.76], [0.05, 3.55, 31.77], [2.27, 16.82, 31.11], [2.26, 2.35, 31.11], [2.32, 14.0, 30.79], [3.71, 0.78, 30.11], [1.17, 3.66, 30.12], [1.21, 15.5, 30.11], [0.13, 14.01, 29.37], [0.05, 2.33, 29.15], [0.03, 16.83, 29.18], [2.29, 3.52, 28.49], [2.3, 15.7, 28.44], [2.23, 0.8, 28.07], [3.86, 5.11, 27.57], [1.07, 16.97, 27.52], [1.06, 2.37, 27.41], [0.22, 0.81, 26.53], [0.17, 15.84, 26.33], [0.15, 3.73, 26.54]], "largest_force_eV_per_A": 0.07}, "notes_on_the_results": {"warnings": ["CaSnF₆'s bare levels, and so the dipole, are those of its partly filled plane, and may be far from a real surface's. So may the line-up, where the crystals hardly bond.", "In the slab of CaSb₂O₆, the elements' potentials have shifted from the bulk's by amounts that differ by 0.25 eV, and their mean places its edges.", "Alone, the slab of CaSnF₆ has rearranged, moving an atom of F by 1.5 Å. Its bare levels are that slab's, and the work is measured against it."]}, "run_times": ["structure search with the learned potential PET-MAD and D3 (246 atoms): 704 s on 16 vCPUs (AMD EPYC).", "r²SCAN+rVV10 potentials and edges of a bulk crystal in our DFT code, 2 runs (8 to 9 atoms): 4 to 6 s each on 16 vCPUs (AMD EPYC).", "HSE06 band edges of a bulk crystal in our DFT code, 2 runs (8 to 9 atoms): 7 to 10 s each on 16 vCPUs (AMD EPYC).", "r²SCAN+rVV10 relaxation of a slab in our DFT code, 3 runs (120 to 246 atoms): 186 to 1,703 s each on 16 vCPUs (AMD EPYC).", "r²SCAN+rVV10 single point of a slab in our DFT code, 3 runs (120 to 246 atoms): 60 to 449 s each on 16 vCPUs (AMD EPYC, Intel Xeon)."]}